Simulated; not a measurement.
{"formula": "BaZr3N4", "space_group": "P6_3/mmc", "property": "orbital make-up of the electronic states", "method": {"name": "r²SCAN, with Löwdin's projections of the states", "program": "our DFT code", "known_error": "In our tests on 61 crystals, our DFT code and VASP agreed within 0.05 eV on a centre and 1 point on a share nine times in ten, but another choice of orbitals often changes a share by 10 to 60% of itself, and typically moves a centre by 0.1 eV, or by 0.3 for an early metal's d and 0.7 for a metal's p."}, "notes": ["Our DFT code projects the states on free atoms' orbitals, made orthogonal by Löwdin's method, and our own script averages over energy, so counts and shares are approximate.", "A shell's centre is the mean energy of the middle 80% of its filled states, over all its element's atoms, and its marks are the means around their 10% and 90% points. Its count includes its share of the bonds, so a formally empty shell has one too.", "What a shell has below the lowest energy that is counted, as in the 2s bands of N, O and F, is left out, so its count can be short.", "Energies are from the Fermi level, and states are counted down to −12 eV, or −17 for Ba 5p. A shell may have gaps between its marks, so its centre is a mean and needn't be a level. Weight in a distant band can pull a mark far out, and the centre too.", "Densities of states are of both spins, and are converged to about 5%, except beside narrow peaks and in dips. Those at the Fermi level are averaged over about 0.1 eV, so beside a steep edge they take in its tail.", "The rest of the states lies in shells that aren't named, such as most elements' outer s, or in no orbital, as between the atoms. Most metals' empty p shells aren't projected on, so their neighbours' counts and shares take in part of that weight.", "The empty d shell of Ba is projected on for the shares, and not for the counts.", "The d shell of Ba is wide enough to take in part of the neighbours' states, so its weight at the Fermi level can be too high.", "These states are calculated without spin–orbit coupling, which would split Ba 5p."], "values": {"filled_shells": {"Ba 5p": {"electrons_per_atom": 5.9, "centre_eV": -13.85, "lower_mark_eV": -16.2, "upper_mark_eV": -12.1}, "Zr 4d": {"electrons_per_atom": 2.3, "centre_eV": -4.23, "lower_mark_eV": -6.1, "upper_mark_eV": -0.7}, "N 2p": {"electrons_per_atom": 4.2, "centre_eV": -4.32, "lower_mark_eV": -6.0, "upper_mark_eV": -2.9}}, "states_at_the_fermi_level_per_eV_per_atom": 0.24, "mean_states_per_eV_per_atom_in_ranges_from_the_fermi_level": {"−1.5 to 0 eV": 0.16, "−0.3 to 0 eV": 0.24, "0 to 0.3 eV": 0.28, "0 to 1.5 eV": 0.37}, "shares_at_the_fermi_level_percent": {"Zr 4d": 61, "Ba 5d": 17, "N 2p": 17, "the rest": 5}, "states_at_the_fermi_level_per_eV_per_atom_of_its_element": {"Ba 5d": 0.34, "Zr 4d": 0.39, "N 2p": 0.081}}, "structure": {"cell": {"a": 3.311, "c": 23.297}, "sites": [["Ba", "2c", "1/3", "2/3", 0.25], ["Zr", "2a", 0, 0, 0], ["Zr", "4f", "1/3", "2/3", 0.6147], ["N", "4e", 0, 0, 0.1624], ["N", "4f", "1/3", "2/3", 0.0563]], "relaxed_in": "r²SCAN", "starting_structure": "a guess, made by putting other elements into a known structure and scaling its cell"}, "ground_state": {"method": "r²SCAN", "program": "our DFT code", "energy_above_hull_meV_per_atom": 62, "magnetic_order": "none"}, "notes_on_the_results": {"notes": ["Within 1.5 eV of the Fermi level the density of states, per eV and atom and averaged over about 0.1 eV, is highest (0.50) at the upper end of that range. Within 1.5 eV of the Fermi level it is lowest (0.056) at the lower end of that range."]}, "run_times": {"this_property": ["Our DFT code, r²SCAN single point with density of states, 2 runs (16 atoms, 432 k-points, 1,587-point k-mesh for the density of states): 19 s each on 16 vCPUs (AMD EPYC).", "Of these, the runs added for the analysis of the shells (methods run: r²SCAN) used 5.1 vCPU-minutes.", "Of these, the runs added for the analysis of the Fermi level (methods run: r²SCAN) used 5.1 vCPU-minutes.", "A calculation may also rest on runs that weren't added for it."]}}